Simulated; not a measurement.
{"material": "P2₁/c MoO₂(010) on P-3m1 BaMg₂Bi₂(0001)", "family": "metals on semiconductors and insulators", "design": {"substrate": "BaMg2Bi2", "film": "MoO2", "fit": 1}, "method": "One abrupt interface between two stoichiometric slabs in vacuum, at 0 K, with the film strained to the substrate. Indices are on the axes of each space group's standard setting. Each crystal was relaxed beforehand in r²SCAN+rVV10 in VASP. The learned potential PET-MAD ranked its faces and endings, and with D3 chose the arrangement, and but for magnetic metals and some other magnets set the film's thinning and inner displacements and each slab's far face, which DFT holds as they are. r²SCAN+rVV10 in our DFT code (PAW, 480 eV, dipole correction) relaxed up to 6 Å on each side of the interface, and the same atoms of each slab alone, for up to three pairs of endings. The values are those of the pair with the highest work of separation less the cost of its two cuts, which is the potential's less what the bare slabs gain in DFT. Band edges are those of the unstrained bulk crystals in HSE06, plus any spin–orbit shift, lined up by the atoms' potentials in each slab's middle, and followed to the interface along any field there. The spin–orbit shifts of BaMg₂Bi₂ are HSE06's own, on that build. They're how far the whole zone's edges move, against the mean potential, when the coupling is turned on.", "check_against_measurements": {"summary": "The barriers were compared with published measurements on 249 pairs, whatever face was measured and with a pair's two barriers related by its measured gap, and were 0.45 eV off for electrons and 0.53 for holes (root mean square), with the largest misses on wide gaps. Their differences between two substrates under one metal beat predicting none, though for electrons only narrowly without the gaps of over 5 eV, but those between two metals on one substrate didn't: they were 0.44 eV off against 0.38, though 70% of those measured at 0.2 eV or more had the right sign. The works were compared with those of 62 pairs, mostly from liquid drops on ceramics or glass and then raised by 28% (the median by which the solid metals' calculated surface energies exceed their liquids' measured surface tensions), and were 0.76 J/m² too high on average, most of all on nitrides, SiC and diamond, and their differences were worse than predicting none (1.04 against 0.54 J/m²). The dipole is unchecked. Where two metals' barriers were calculated to differ by 0.65 eV or more, the measured difference was typically a third of that, so a ranking of metals is the calculation's, and may not hold in real contacts. The 25 electron barriers that were calculated at 0.6 eV or less, with 1.5 eV or more for holes, were 0.5 eV too low on average. About a fifth of the library was added after this comparison: most of its magnets, ordered alloys and semimetals, every crystal of over 24 atoms, and those with Pr, Nd or a noble gas. Eleven electron barriers with those metals, seven of them Cr's, were then 0.77 eV off, or 0.43 without Cr on BN, which was 2.2 eV too low. Three more were stopped unfinished.", "properties": {"electron barrier": {"bar": "missed, with an error in a change of substrate of 0.63 eV, against a bar of 0.40 and 1.31 for predicting no change", "least_change_taken_as_resolved": "0.65 eV"}, "hole barrier": {"bar": "missed, with an error in a change of substrate of 0.80 eV, against a bar of 0.40 and 1.71 for predicting no change", "least_change_taken_as_resolved": "0.8 eV"}}, "failed": {"a barrier's change between two metals on one substrate": "an error of 0.44 eV, against a bar of 0.40 and 0.38 for predicting no change", "work of separation": "an error in a change of 1.04 J/m², against a bar of 0.45 and 0.54 for predicting no change"}}, "known_limit": "Against measurements of liquid metals on crystals with a gap, this method's works of separation did worse than predicting no change. They are those of ideal, clean faces, and can be many times the measured ones, above all on diamond, SiC and nitrides.", "warnings": ["MoO₂ is taken to have no magnetic order, and so has no spin here, whether or not r²SCAN would give it a moment.", "Nothing tests how far the two crystals would react in time, or whether this interface could be grown. Other faces, endings or oxygen contents can give very different values."], "caution": "Some of these results are doubtful; see the notes after them.", "substrate": {"formula": "BaMg2Bi2", "space_group": "P-3m1", "lattice_lengths_A": [4.86, 4.86, 8.248], "face": "(0001)", "cells_in_the_ending": 1, "outer_planes_before_relaxing": "Mg, Bi at 0.9 Å", "on_the_relaxed_bare_face": "each element's outermost atom lies at a depth of 0.0 Å for Mg, 0.6 Å for Bi and 2.9 Å for Ba", "hse06_gap_eV": 0.49, "r2scan_rvv10_gap_without_spin_orbit_coupling_eV": 1.05, "spin_orbit_coupling_included": true, "bare_ionisation_energy_eV": 3.5, "bare_electron_affinity_eV": 3.02}, "film": {"formula": "MoO2", "space_group": "P2_1/c", "lattice_lengths_A": [5.534, 4.865, 5.636], "face": "(010)", "cells_in_the_ending": 1, "outer_planes_before_relaxing": "O₂, Mo₂ at 1.1 Å, O₂ at 2.1 Å, O₂ at 2.5 Å", "on_the_relaxed_bare_face": "each element's outermost atom lies at a depth of 0.0 Å for O and 1.3 Å for Mo", "note": "The lattice lengths are the unstrained crystal's, and the bare levels the strained film's.", "bare_work_function_eV": 6.11}, "fit": "3 cells of MoO₂(010) on 4 of BaMg₂Bi₂(0001), with [201] along [11-20], in 81.8 Å² and 150 atoms; the film is strained by +1.7% and −0.5% in the plane and −0.7% along its normal", "values": {"electron_barrier_eV": null, "hole_barrier_eV": null, "work_of_separation_J_per_m2": 0.96, "shortest_distance_across_A": 1.96, "interface_dipole_eV": null}, "standard_errors": {"electron_barrier_eV": null, "hole_barrier_eV": null, "interface_dipole_eV": null}, "definitions": {"electron_barrier_eV": "The substrate's conduction edge less the Fermi level.", "hole_barrier_eV": "The Fermi level less the substrate's valence edge.", "work_of_separation_J_per_m2": "The energy to part the interface into two relaxed slabs, with the film still strained.", "shortest_distance_across_A": "The shortest distance between an atom of the substrate and one of the film.", "interface_dipole_eV": "How far joining raises the film's levels against the substrate's, from where a common vacuum level puts them.", "standard_errors": "Rough allowances for tied endings, a field in a slab, charge in r²SCAN's bands or a semimetal's gap on the k-mesh. They aren't statistical, and leave out the method's own error."}, "search": ["the learned potential PET-MAD, with D3's dispersion, relaxed 32 placings, and has a work of separation of 0.78 J/m² for this one", "BaMg₂Bi₂ ends, before relaxing and in one cell of its face, in Mg, Bi at 0.9 Å", "MoO₂ ends, before relaxing and in one cell of its face, in O₂, Mo₂ at 1.1 Å, O₂ at 2.1 Å, O₂ at 2.5 Å"], "other_endings": [], "bonding": "shortest distance across 1.96 Å (O–Mg, the film's atom first); contacts within 1.17 times their covalent radii and 0.7 Å of both atoms' shortest: O–Mg 7.3 per nm² at 1.96–2.14 Å, Mo–Bi 1.2 per nm² at 3.05 Å", "structure": {"cell_A": [[9.721, 0.0, 0.0], [-4.86, 8.419, 0.0], [0.0, 0.0, 50.4]], "symbols": "Mg Bi Ba Bi Mg Mg Bi Ba Bi Mg Mg Bi Ba Bi Mg Mg Bi Ba Bi Mg Mg Bi Ba Bi Mg Mg Bi Ba Bi Mg Mg Bi Ba Bi Mg Mg Bi Ba Bi Mg Mg Bi Ba Bi Mg Mg Bi Ba Bi Mg Mg Bi Ba Bi Mg Mg Bi Ba Bi Mg O O Mo Mo O O O O Mo Mo O O O O Mo Mo O O O O Mo Mo O O O O Mo Mo O O O O Mo Mo O O O O Mo Mo O O O O Mo Mo O O O O Mo Mo O O O O Mo Mo O O O O Mo Mo O O O O Mo Mo O O O O Mo Mo O O O O Mo Mo O O O O Mo Mo O O", "substrate_atoms": 60, "positions_from_the_learned_potential_A": [[2.43, 1.41, 6.98], [-0.0, 2.81, 7.53], [0.0, 0.0, 9.83], [2.43, 1.4, 12.04], [0.0, 2.81, 12.97], [2.43, 1.4, 14.98], [0.0, 2.81, 15.92], [0.0, 0.0, 18.1], [2.43, 1.4, 20.29], [0.0, 2.81, 21.22], [2.43, 1.4, 23.23], [0.0, 2.81, 24.16], [0.06, 0.04, 26.34], [2.51, 1.53, 28.37], [-0.2, 2.32, 29.55], [-0.0, 5.61, 6.98], [-2.43, 7.02, 7.53], [-2.43, 4.21, 9.83], [0.0, 5.61, 12.04], [-2.43, 7.02, 12.97], [0.0, 5.61, 14.98], [-2.43, 7.02, 15.92], [-2.43, 4.21, 18.1], [0.0, 5.61, 20.29], [-2.43, 7.02, 21.22], [0.0, 5.61, 23.23], [-2.43, 7.02, 24.16], [-2.39, 4.18, 26.52], [-0.1, 5.3, 29.17], [-2.27, 7.38, 29.64], [7.29, 1.41, 6.98], [4.86, 2.81, 7.53], [4.86, 0.0, 9.83], [7.29, 1.4, 12.04], [4.86, 2.81, 12.97], [7.29, 1.4, 14.98], [4.86, 2.81, 15.92], [4.86, 0.0, 18.1], [7.29, 1.4, 20.29], [4.86, 2.81, 21.22], [7.29, 1.4, 23.23], [4.86, 2.81, 24.16], [-0.08, 8.29, 26.42], [7.17, 1.23, 28.23], [4.78, 3.12, 29.5], [4.86, 5.61, 6.98], [2.43, 7.02, 7.53], [2.43, 4.21, 9.83], [4.86, 5.61, 12.04], [2.43, 7.02, 12.97], [4.86, 5.61, 14.98], [2.43, 7.02, 15.92], [2.43, 4.21, 18.1], [4.86, 5.61, 20.29], [2.43, 7.02, 21.22], [4.86, 5.61, 23.23], [2.43, 7.02, 24.16], [2.42, 4.3, 26.48], [4.99, 5.78, 28.41], [2.46, 6.91, 29.5], [-3.76, 8.14, 43.42], [-1.51, 6.28, 43.1], [2.31, 4.75, 42.08], [0.01, 5.94, 41.98], [4.19, 4.86, 41.2], [6.6, 3.59, 41.1], [-3.13, 6.36, 40.78], [-0.69, 4.77, 40.7], [4.97, 5.95, 39.67], [-2.53, 4.81, 39.61], [3.13, 5.97, 38.72], [5.56, 4.38, 38.6], [5.55, 7.21, 38.34], [-1.72, 5.98, 38.25], [2.33, 4.82, 37.29], [0.1, 5.93, 37.21], [4.15, 4.77, 36.28], [6.61, 3.54, 36.15], [-3.11, 6.37, 35.91], [-0.68, 4.81, 35.74], [4.96, 5.92, 34.92], [-2.52, 4.82, 34.81], [3.13, 5.9, 33.87], [5.56, 4.41, 33.73], [5.49, 7.11, 33.42], [-1.76, 5.88, 33.24], [2.45, 4.85, 32.49], [0.23, 5.97, 32.16], [3.79, 4.11, 31.24], [6.09, 2.64, 31.03], [1.1, 5.33, 43.42], [3.35, 3.47, 43.1], [7.18, 1.94, 42.08], [4.87, 3.14, 41.98], [-0.67, 2.06, 41.2], [1.74, 0.79, 41.1], [1.73, 3.55, 40.78], [4.17, 1.97, 40.7], [0.11, 3.14, 39.67], [2.33, 2.01, 39.61], [-1.73, 3.16, 38.72], [0.7, 1.58, 38.6], [0.69, 4.4, 38.34], [3.14, 3.17, 38.25], [7.19, 2.01, 37.29], [4.96, 3.12, 37.21], [-0.7, 1.99, 36.24], [1.74, 0.74, 36.17], [1.71, 3.6, 35.9], [4.16, 1.95, 35.8], [0.09, 3.16, 34.85], [2.31, 2.03, 34.86], [-1.74, 3.17, 33.76], [0.72, 1.6, 33.72], [0.73, 4.35, 33.23], [3.15, 3.1, 33.44], [7.26, 2.01, 32.5], [4.95, 3.13, 32.55], [-0.82, 1.74, 31.36], [-3.54, 8.11, 31.09], [5.96, 2.52, 43.42], [8.21, 0.67, 43.1], [-2.55, 7.55, 42.08], [0.01, 0.33, 41.98], [-0.67, 7.67, 41.2], [1.74, 6.4, 41.1], [6.59, 0.74, 40.78], [4.17, 7.58, 40.7], [4.97, 0.34, 39.67], [2.33, 7.62, 39.61], [3.13, 0.36, 38.72], [0.7, 7.19, 38.6], [5.55, 1.59, 38.34], [8.0, 0.36, 38.25], [-2.53, 7.62, 37.29], [0.1, 0.31, 37.21], [-0.71, 7.57, 36.27], [1.73, 6.35, 36.17], [6.59, 0.73, 35.89], [4.15, 7.57, 35.8], [4.96, 0.27, 34.89], [2.29, 7.58, 34.8], [3.11, 0.37, 33.87], [0.67, 7.16, 33.66], [5.55, 1.49, 33.4], [7.97, 0.32, 33.32], [-2.45, 7.61, 32.63], [0.13, 0.35, 32.48], [-1.06, 7.47, 31.33], [2.09, 6.42, 31.38]], "relaxed_positions_A": [[2.43, 1.41, 6.98], [-0.0, 2.81, 7.53], [0.0, 0.0, 9.83], [2.43, 1.4, 12.04], [0.0, 2.81, 12.97], [2.43, 1.4, 14.98], [0.0, 2.81, 15.92], [0.0, 0.0, 18.1], [2.43, 1.4, 20.29], [0.0, 2.81, 21.22], [2.43, 1.4, 23.23], [0.0, 2.81, 24.16], [0.06, 0.03, 26.31], [2.54, 1.56, 28.46], [-0.14, 2.23, 29.51], [-0.0, 5.61, 6.98], [-2.43, 7.02, 7.53], [-2.43, 4.21, 9.83], [0.0, 5.61, 12.04], [-2.43, 7.02, 12.97], [0.0, 5.61, 14.98], [-2.43, 7.02, 15.92], [-2.43, 4.21, 18.1], [0.0, 5.61, 20.29], [-2.43, 7.02, 21.22], [0.0, 5.61, 23.23], [-2.43, 7.02, 24.16], [-2.43, 4.18, 26.47], [-0.12, 5.17, 29.24], [-2.19, 7.4, 29.69], [7.29, 1.41, 6.98], [4.86, 2.81, 7.53], [4.86, 0.0, 9.83], [7.29, 1.4, 12.04], [4.86, 2.81, 12.97], [7.29, 1.4, 14.98], [4.86, 2.81, 15.92], [4.86, 0.0, 18.1], [7.29, 1.4, 20.29], [4.86, 2.81, 21.22], [7.29, 1.4, 23.23], [4.86, 2.81, 24.16], [-0.09, 8.36, 26.33], [7.13, 1.21, 28.29], [4.88, 3.13, 29.56], [4.86, 5.61, 6.98], [2.43, 7.02, 7.53], [2.43, 4.21, 9.83], [4.86, 5.61, 12.04], [2.43, 7.02, 12.97], [4.86, 5.61, 14.98], [2.43, 7.02, 15.92], [2.43, 4.21, 18.1], [4.86, 5.61, 20.29], [2.43, 7.02, 21.22], [4.86, 5.61, 23.23], [2.43, 7.02, 24.16], [2.46, 4.3, 26.44], [5.0, 5.82, 28.52], [2.43, 6.91, 29.54], [-3.72, 8.07, 43.42], [-1.47, 6.21, 43.11], [2.36, 4.68, 42.09], [0.05, 5.88, 41.98], [4.24, 4.8, 41.2], [6.65, 3.52, 41.11], [-3.09, 6.29, 40.78], [-0.65, 4.7, 40.7], [5.02, 5.88, 39.67], [-2.49, 4.74, 39.62], [3.17, 5.9, 38.72], [5.6, 4.31, 38.6], [5.6, 7.14, 38.34], [-1.68, 5.91, 38.25], [2.37, 4.75, 37.29], [0.14, 5.86, 37.21], [4.21, 4.71, 36.28], [6.65, 3.5, 36.17], [-3.07, 6.33, 35.87], [-0.66, 4.75, 35.75], [5.0, 5.87, 34.9], [-2.5, 4.75, 34.8], [3.13, 5.79, 33.89], [5.57, 4.3, 33.73], [5.52, 6.98, 33.28], [-1.75, 5.77, 33.18], [2.44, 4.78, 32.46], [0.25, 5.85, 32.19], [3.84, 4.02, 31.21], [6.12, 2.6, 31.13], [1.14, 5.26, 43.42], [3.39, 3.41, 43.11], [7.22, 1.87, 42.09], [4.91, 3.07, 41.98], [-0.62, 1.99, 41.2], [1.79, 0.72, 41.11], [1.77, 3.48, 40.78], [4.21, 1.9, 40.7], [0.16, 3.07, 39.67], [2.37, 1.94, 39.62], [-1.69, 3.1, 38.72], [0.74, 1.51, 38.6], [0.74, 4.33, 38.34], [3.18, 3.1, 38.25], [7.23, 1.94, 37.29], [5.0, 3.05, 37.21], [-0.66, 1.92, 36.27], [1.79, 0.7, 36.21], [1.76, 3.53, 35.89], [4.22, 1.91, 35.76], [0.14, 3.09, 34.85], [2.32, 1.96, 34.86], [-1.69, 3.04, 33.78], [0.71, 1.48, 33.76], [0.74, 4.26, 33.28], [3.1, 2.95, 33.33], [7.38, 1.83, 32.51], [4.92, 3.08, 32.57], [-0.87, 1.48, 31.18], [-3.41, 8.18, 31.18], [6.0, 2.45, 43.42], [8.25, 0.6, 43.11], [-2.5, 7.48, 42.09], [0.05, 0.26, 41.98], [-0.62, 7.6, 41.2], [1.79, 6.33, 41.11], [6.63, 0.68, 40.78], [4.21, 7.51, 40.7], [5.02, 0.27, 39.67], [2.37, 7.55, 39.62], [3.17, 0.29, 38.72], [0.74, 7.12, 38.6], [5.6, 1.53, 38.34], [8.04, 0.3, 38.25], [-2.49, 7.55, 37.29], [0.14, 0.24, 37.21], [-0.64, 7.52, 36.29], [1.78, 6.3, 36.21], [6.64, 0.68, 35.88], [4.22, 7.52, 35.76], [5.02, 0.21, 34.88], [2.3, 7.48, 34.82], [3.15, 0.27, 33.92], [0.67, 7.05, 33.74], [5.59, 1.37, 33.27], [7.94, 0.14, 33.3], [-2.38, 7.55, 32.66], [0.04, 0.3, 32.5], [-0.97, 7.43, 31.4], [2.08, 6.41, 31.4]], "largest_force_eV_per_A": 0.055}, "notes_on_the_results": {"warnings": ["The Fermi level has reached r²SCAN's own valence band, whose carriers hold it back, so the barriers are less sure. The edges are read just behind the relaxed atoms.", "The comparison with measurements had no search of the whole zone, and took every spin–orbit shift from r²SCAN, so it doesn't test how the edges of BaMg₂Bi₂ are found here."], "why_null": "Values of electron_barrier_eV, hole_barrier_eV and interface_dipole_eV that aren't known to be sound are left out."}, "run_times": ["structure search with the learned potential PET-MAD and D3 (150 atoms): 369 s on 16 vCPUs (AMD EPYC).", "r²SCAN+rVV10 potentials and edges of a bulk crystal in our DFT code (5 atoms): 4 s on 16 vCPUs (AMD EPYC).", "HSE06 band edges of a bulk crystal in our DFT code (5 atoms): 9 s on 16 vCPUs (AMD EPYC).", "r²SCAN+rVV10 relaxation of a slab in our DFT code, 3 runs (60 to 150 atoms): 40 to 762 s each on 16 vCPUs (AMD EPYC, Intel Xeon).", "r²SCAN+rVV10 single point of a slab in our DFT code, 3 runs (60 to 150 atoms): 50 to 397 s each on 16 vCPUs (AMD EPYC).", "HSE06 band edges of BaMg₂Bi₂, at listed points and over the zone, in our DFT code (5 atoms): 14 s on 16 vCPUs (Intel Xeon).", "HSE06 band edges of BaMg₂Bi₂ over the zone, without and with spin–orbit coupling, each started from r²SCAN, in our DFT code (5 atoms): 392 s on 16 vCPUs (Intel Xeon)."]}